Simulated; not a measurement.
{"material": "P6₃/mmc Ti₂AlN(0001) on I-42d MgGeP₂(100)", "family": "metals on semiconductors and insulators", "design": {"substrate": "MgGeP2", "film": "Ti2AlN", "fit": 1}, "method": "One abrupt interface between two stoichiometric slabs in vacuum, at 0 K, with the film strained to the substrate. Indices are on the axes of each space group's standard setting. Each crystal was relaxed beforehand in r²SCAN+rVV10 in VASP. The learned potential PET-MAD ranked its faces and endings, and with D3 chose the arrangement, and but for magnetic metals and some other magnets set the film's thinning and inner displacements and each slab's far face, which DFT holds as they are. r²SCAN+rVV10 in our DFT code (PAW, 480 eV, dipole correction) relaxed up to 6 Å on each side of the interface, and the same atoms of each slab alone, for up to three pairs of endings. The values are those of the pair with the highest work of separation less the cost of its two cuts, which is the potential's less what the bare slabs gain in DFT. Band edges are those of the unstrained bulk crystals in HSE06, plus any spin–orbit shift from r²SCAN in VASP, lined up by the atoms' potentials in each slab's middle, and followed to the interface along any field there.", "check_against_measurements": {"summary": "The barriers were compared with published measurements on 249 pairs, whatever face was measured and with a pair's two barriers related by its measured gap, and were 0.45 eV off for electrons and 0.53 for holes (root mean square), with the largest misses on wide gaps. Their differences between two substrates under one metal beat predicting none, though for electrons only narrowly without the gaps of over 5 eV, but those between two metals on one substrate didn't: they were 0.44 eV off against 0.38, though 70% of those measured at 0.2 eV or more had the right sign. The works were compared with those of 62 pairs, mostly from liquid drops on ceramics or glass and then raised by 28% (the median by which the solid metals' calculated surface energies exceed their liquids' measured surface tensions), and were 0.76 J/m² too high on average, most of all on nitrides, SiC and diamond, and their differences were worse than predicting none (1.04 against 0.54 J/m²). The dipole is unchecked. Where two metals' barriers were calculated to differ by 0.65 eV or more, the measured difference was typically a third of that, so a ranking of metals is the calculation's, and may not hold in real contacts. The 25 electron barriers that were calculated at 0.6 eV or less, with 1.5 eV or more for holes, were 0.5 eV too low on average. About a fifth of the library was added after this comparison: most of its magnets, ordered alloys and semimetals, every crystal of over 24 atoms, and those with Pr, Nd or a noble gas. Eleven electron barriers with those metals, seven of them Cr's, were then 0.77 eV off, or 0.43 without Cr on BN, which was 2.2 eV too low. Three more were stopped unfinished.", "properties": {"electron barrier": {"bar": "missed, with an error in a change of substrate of 0.63 eV, against a bar of 0.40 and 1.31 for predicting no change", "least_change_taken_as_resolved": "0.65 eV"}, "hole barrier": {"bar": "missed, with an error in a change of substrate of 0.80 eV, against a bar of 0.40 and 1.71 for predicting no change", "least_change_taken_as_resolved": "0.8 eV"}}, "failed": {"a barrier's change between two metals on one substrate": "an error of 0.44 eV, against a bar of 0.40 and 0.38 for predicting no change", "work of separation": "an error in a change of 1.04 J/m², against a bar of 0.45 and 0.54 for predicting no change"}}, "warnings": ["Nothing tests how far the two crystals would react in time, or whether this interface could be grown. Other faces, endings or oxygen contents can give very different values."], "caution": "Some of these results are doubtful; see the notes after them.", "substrate": {"formula": "MgGeP2", "space_group": "I-42d", "lattice_lengths_A": [5.746, 5.746, 10.588], "face": "(100)", "cells_in_the_ending": 1, "outer_planes_before_relaxing": "P₂, Mg₂Ge₂ at 1.6 Å, P₃ at 3.0 Å (the cut goes through a plane of P₃, and leaves it partly filled, with P₂)", "on_the_relaxed_bare_face": "each element's outermost atom lies at a depth of 0.0 Å for P, 1.5 Å for Mg and 1.7 Å for Ge", "hse06_gap_eV": 2.09, "r2scan_rvv10_gap_without_spin_orbit_coupling_eV": 1.67, "spin_orbit_coupling_included": true, "bare_ionisation_energy_eV": 6.21, "bare_electron_affinity_eV": 4.12}, "film": {"formula": "Ti2AlN", "space_group": "P6_3/mmc", "lattice_lengths_A": [2.975, 2.975, 13.605], "face": "(0001)", "cells_in_the_ending": 1, "outer_planes_before_relaxing": "Ti, N at 1.2 Å, Ti at 2.3 Å", "on_the_relaxed_bare_face": "each element's outermost atom lies at a depth of 0.0 Å for Ti, 1.1 Å for N and 4.5 Å for Al", "note": "The lattice lengths are the unstrained crystal's, and the bare levels the strained film's.", "bare_work_function_eV": 4.87}, "fit": "8 cells of Ti₂AlN(0001) on 1 of MgGeP₂(100), with [11-20] along [010], in 60.8 Å² and 120 atoms; the film is strained by +2.7% and −3.4% in the plane and +0.3% along its normal", "values": {"electron_barrier_eV": 1.24, "hole_barrier_eV": 0.84, "work_of_separation_J_per_m2": 3.27, "shortest_distance_across_A": 2.34, "interface_dipole_eV": -0.49}, "standard_errors": {}, "definitions": {"electron_barrier_eV": "The substrate's conduction edge less the Fermi level.", "hole_barrier_eV": "The Fermi level less the substrate's valence edge.", "work_of_separation_J_per_m2": "The energy to part the interface into two relaxed slabs, with the film still strained.", "shortest_distance_across_A": "The shortest distance between an atom of the substrate and one of the film.", "interface_dipole_eV": "How far joining raises the film's levels against the substrate's, from where a common vacuum level puts them."}, "search": ["the learned potential PET-MAD, with D3's dispersion, relaxed 64 placings of 4 pairs of endings, and has a work of separation of 3.62 J/m² for this one", "MgGeP₂ ends, before relaxing and in one cell of its face, in P₂, Mg₂Ge₂ at 1.6 Å, P₃ at 3.0 Å (the cut goes through a plane of P₃, and leaves it partly filled, with P₂)", "Ti₂AlN ends, before relaxing and in one cell of its face, in Ti, N at 1.2 Å, Ti at 2.3 Å"], "other_endings": ["in the same DFT with MgGeP₂ ending in P₂, Mg₂Ge₂ at 1.4 Å, P₃ at 2.8 Å (the cut goes through a plane of P₄, and leaves it partly filled, with P₂), which ranks 0.15 J/m² behind: electron barrier 1.27 eV, hole barrier 0.82 eV, dipole −0.05 eV and work of separation 3.00 J/m², with a bare ionisation energy of 5.74 eV for MgGeP₂ and Ti–P nearest across (its joined cell's furthest atom, of P, moved 1.25 Å; less sure, for a rearranged joined cell)"], "bonding": "shortest distance across 2.34 Å (Ti–P, the film's atom first); contacts within 1.17 times their covalent radii and 0.7 Å of both atoms' shortest: Ti–P 9.9 per nm² at 2.34–2.92 Å, Ti–Ge 9.9 per nm² at 2.58–3.22 Å, Ti–Mg 1.6 per nm² at 3.03 Å", "structure": {"cell_A": [[5.746, 0.0, 0.0], [0.0, 10.588, 0.0], [0.0, 0.0, 46.08]], "symbols": "P P Mg Mg Ge Ge P P P P Mg Mg Ge Ge P P P P Mg Mg Ge Ge P P P P Mg Mg Ge Ge P P P P Mg Mg Ge Ge P P P P Mg Mg Ge Ge P P P P Mg Mg Ge Ge P P Al Ti N Ti Al Ti N Ti Al Ti N Ti Al Ti N Ti Al Ti N Ti Al Ti N Ti Al Ti N Ti Al Ti N Ti Al Ti N Ti Al Ti N Ti Al Ti N Ti Al Ti N Ti Al Ti N Ti Al Ti N Ti Al Ti N Ti Al Ti N Ti", "substrate_atoms": 56, "positions_from_the_learned_potential_A": [[0.77, 8.49, 6.7], [5.0, 6.99, 6.91], [0.28, 10.15, 8.47], [2.77, 7.8, 8.12], [5.51, 5.59, 8.59], [2.41, 3.18, 8.39], [4.33, 3.84, 9.51], [1.69, 1.32, 9.66], [1.37, 6.55, 9.91], [4.22, 9.19, 9.91], [2.97, 5.18, 11.27], [0.04, 2.58, 11.19], [2.89, 10.59, 11.21], [0.01, 7.94, 11.22], [1.44, 9.26, 12.49], [4.48, 6.62, 12.66], [4.14, 1.32, 12.66], [1.44, 3.97, 12.83], [5.75, 0.0, 14.1], [2.87, 7.94, 14.1], [5.75, 5.29, 14.1], [2.87, 2.65, 14.1], [4.31, 3.97, 15.36], [1.61, 1.32, 15.53], [1.26, 6.62, 15.53], [4.31, 9.26, 15.71], [2.87, 5.29, 16.97], [5.75, 2.65, 16.97], [2.87, 0.0, 16.97], [5.75, 7.94, 16.97], [1.44, 9.26, 18.23], [4.48, 6.62, 18.41], [4.14, 1.32, 18.41], [1.44, 3.97, 18.58], [5.75, 0.0, 19.84], [2.87, 7.94, 19.84], [5.75, 5.29, 19.84], [2.87, 2.65, 19.84], [4.31, 3.97, 21.11], [1.61, 1.32, 21.28], [1.26, 6.62, 21.28], [4.38, 9.2, 21.46], [2.7, 5.12, 22.82], [0.03, 2.71, 22.65], [2.92, 10.55, 22.62], [0.01, 7.87, 22.8], [1.47, 9.38, 23.98], [4.42, 6.41, 24.13], [4.13, 1.4, 23.99], [1.3, 3.65, 24.67], [0.66, 0.95, 25.2], [3.17, 8.16, 25.39], [5.25, 4.81, 25.77], [3.17, 2.52, 25.77], [1.26, 6.78, 26.36], [4.95, 9.81, 26.38], [4.12, 6.97, 39.38], [5.55, 6.05, 37.14], [4.11, 5.16, 35.97], [4.11, 6.92, 34.81], [5.55, 6.01, 32.6], [4.1, 6.9, 30.41], [4.12, 5.14, 29.26], [5.56, 6.05, 28.12], [2.68, 9.62, 39.38], [4.11, 8.7, 37.14], [2.68, 7.81, 35.97], [2.68, 9.56, 34.81], [4.11, 8.66, 32.6], [2.64, 9.58, 30.4], [2.62, 7.79, 29.28], [4.06, 8.72, 28.23], [1.25, 6.97, 39.38], [2.68, 6.05, 37.14], [1.24, 5.16, 35.97], [1.24, 6.92, 34.81], [2.67, 6.01, 32.6], [1.22, 6.91, 30.41], [1.25, 5.15, 29.19], [2.69, 6.08, 28.11], [5.56, 9.62, 39.38], [1.24, 8.7, 37.14], [5.55, 7.81, 35.97], [5.55, 9.56, 34.81], [1.24, 8.66, 32.6], [5.56, 9.58, 30.41], [5.54, 7.82, 29.26], [1.18, 8.66, 28.02], [4.12, 1.68, 39.38], [5.55, 0.76, 37.14], [4.11, 10.45, 35.97], [4.11, 1.62, 34.81], [5.55, 0.72, 32.6], [4.11, 1.65, 30.35], [4.1, 10.47, 29.29], [5.55, 0.74, 28.11], [2.68, 4.32, 39.38], [4.11, 3.41, 37.14], [2.68, 2.51, 35.97], [2.68, 4.27, 34.81], [4.11, 3.37, 32.6], [2.67, 4.24, 30.34], [2.68, 2.52, 29.15], [4.15, 3.46, 27.98], [1.25, 1.68, 39.38], [2.68, 0.76, 37.14], [1.24, 10.45, 35.97], [1.24, 1.62, 34.81], [2.67, 0.72, 32.6], [1.25, 1.64, 30.34], [1.24, 10.47, 29.2], [2.72, 0.75, 27.99], [5.56, 4.32, 39.38], [1.24, 3.41, 37.14], [5.55, 2.51, 35.97], [5.55, 4.27, 34.81], [1.24, 3.37, 32.6], [5.57, 4.24, 30.35], [5.57, 2.55, 29.16], [1.26, 3.35, 27.86]], "relaxed_positions_A": [[0.77, 8.49, 6.7], [5.0, 6.99, 6.91], [0.28, 10.15, 8.47], [2.77, 7.8, 8.12], [5.51, 5.59, 8.59], [2.41, 3.18, 8.39], [4.33, 3.84, 9.51], [1.69, 1.32, 9.66], [1.37, 6.55, 9.91], [4.22, 9.19, 9.91], [2.97, 5.18, 11.27], [0.04, 2.58, 11.19], [2.89, 10.59, 11.21], [0.01, 7.94, 11.22], [1.44, 9.26, 12.49], [4.48, 6.62, 12.66], [4.14, 1.32, 12.66], [1.44, 3.97, 12.83], [5.75, 0.0, 14.1], [2.87, 7.94, 14.1], [5.75, 5.29, 14.1], [2.87, 2.65, 14.1], [4.31, 3.97, 15.36], [1.61, 1.32, 15.53], [1.26, 6.62, 15.53], [4.31, 9.26, 15.71], [2.87, 5.29, 16.97], [5.75, 2.65, 16.97], [2.87, 0.0, 16.97], [5.75, 7.94, 16.97], [1.44, 9.26, 18.23], [4.48, 6.62, 18.41], [4.14, 1.32, 18.41], [1.44, 3.97, 18.58], [5.75, 0.0, 19.84], [2.87, 7.94, 19.84], [5.75, 5.29, 19.84], [2.87, 2.65, 19.84], [4.31, 3.97, 21.11], [1.61, 1.32, 21.28], [1.26, 6.62, 21.28], [4.36, 9.21, 21.46], [2.7, 5.13, 22.78], [-0.04, 2.64, 22.65], [2.9, 10.56, 22.65], [0.01, 7.88, 22.8], [1.43, 9.41, 24.01], [4.42, 6.41, 24.11], [4.04, 1.41, 24.08], [1.28, 3.7, 24.57], [0.61, 1.03, 25.24], [3.18, 8.17, 25.38], [5.3, 4.86, 25.77], [3.11, 2.73, 25.79], [1.28, 6.75, 26.35], [4.91, 9.86, 26.39], [4.16, 6.92, 39.44], [5.59, 6.0, 37.21], [4.15, 5.11, 36.04], [4.15, 6.86, 34.87], [5.59, 5.96, 32.66], [4.14, 6.87, 30.45], [4.16, 5.1, 29.27], [5.59, 6.03, 28.14], [2.73, 9.56, 39.44], [4.16, 8.65, 37.21], [2.72, 7.75, 36.04], [2.72, 9.51, 34.87], [4.15, 8.61, 32.66], [2.69, 9.54, 30.45], [2.66, 7.75, 29.31], [4.1, 8.68, 28.24], [1.29, 6.92, 39.44], [2.72, 6.0, 37.21], [1.28, 5.11, 36.04], [1.28, 6.86, 34.87], [2.72, 5.96, 32.66], [1.27, 6.87, 30.44], [1.3, 5.11, 29.22], [2.73, 6.05, 28.11], [5.6, 9.56, 39.44], [1.28, 8.65, 37.21], [5.59, 7.75, 36.04], [5.59, 9.51, 34.87], [1.28, 8.61, 32.66], [5.61, 9.54, 30.45], [5.58, 7.78, 29.29], [1.22, 8.63, 28.06], [4.16, 1.62, 39.44], [5.59, 0.7, 37.21], [4.15, 10.4, 36.04], [4.15, 1.57, 34.87], [5.59, 0.67, 32.66], [4.15, 1.62, 30.4], [4.15, 10.43, 29.33], [5.6, 0.7, 28.15], [2.73, 4.27, 39.44], [4.16, 3.35, 37.21], [2.72, 2.46, 36.04], [2.72, 4.22, 34.87], [4.15, 3.31, 32.66], [2.72, 4.22, 30.4], [2.73, 2.49, 29.2], [4.2, 3.44, 28.01], [1.29, 1.62, 39.44], [2.72, 0.7, 37.21], [1.28, 10.4, 36.04], [1.28, 1.57, 34.87], [2.72, 0.67, 32.66], [1.3, 1.61, 30.39], [1.29, 10.43, 29.23], [2.76, 0.72, 28.04], [5.6, 4.27, 39.44], [1.28, 3.35, 37.21], [5.59, 2.46, 36.04], [5.59, 4.22, 34.87], [1.28, 3.31, 32.66], [5.61, 4.22, 30.41], [5.61, 2.51, 29.21], [1.33, 3.3, 27.95]], "largest_force_eV_per_A": 0.037}, "notes_on_the_results": {"known_limit": "Against measurements of liquid metals on crystals with a gap, this method's works of separation did worse than predicting no change. They are those of ideal, clean faces, and can be many times the measured ones, above all on diamond, SiC and nitrides. Our DFT code often warns that a k-mesh, which is shifted off Γ, lacks the crystal's symmetry. For 107 bulk crystals with that warning, the HSE06 gaps were within 0.1 eV of VASP's. Its effect on the slabs is untested. ", "warnings": ["Alone, the slab of MgGeP₂ has states deep in its gap, as a face that isn't fully reconstructed does. Its bare levels, the dipole and the work may therefore be far from a real surface's, and so may the line-up where the crystals hardly bond.", "The joined cell has rearranged, moving an atom of Mg in MgGeP₂ by 1.2 Å, and another search could end elsewhere."]}, "run_times": ["structure search with the learned potential PET-MAD and D3 (120 atoms): 282 s on 16 vCPUs (AMD EPYC).", "r²SCAN+rVV10 potentials and edges of a bulk crystal in our DFT code (8 atoms): 5 s on 16 vCPUs (AMD EPYC).", "HSE06 band edges of a bulk crystal in our DFT code (8 atoms): 10 s on 16 vCPUs (AMD EPYC).", "r²SCAN+rVV10 relaxation of a slab in our DFT code, 5 runs (56 to 120 atoms): 92 to 559 s each on 16 vCPUs (Intel Xeon).", "r²SCAN+rVV10 single point of a slab in our DFT code, 5 runs (56 to 120 atoms): 71 to 526 s each on 16 vCPUs (Intel Xeon)."]}